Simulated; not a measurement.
{"film": "amorphous In–Zn oxide (In:Zn = 2:1)", "defect": "one added F", "series": "Added F atoms in amorphous In–Zn oxide (In:Zn = 2:1), from site to site", "method": "Plane-wave PAW DFT in our DFT code, at the one k-point (¼, ¼, ¼) and at the film's own fixed lattice. r²SCAN found the structures, with the middle of a smooth cutoff at 330 eV in the searches and then at 540 eV. HSE06, DD-PBE0 and HISS are single points at those structures, at 510 eV. DD-PBE0 has 1/ε∞ = 0.246 of exact exchange, by the film's calculated ε∞, and HISS is a double range-separated hybrid. An even number of electrons was relaxed without spin, and then tested for a lower magnetic state in r²SCAN, but not in the hybrids. \"HSE06, relaxed\" is no single point, but has each structure converged again in HSE06. At each charge DFT relaxed starting structures about the site. Where a first round of those gave a form of the wanted sort, with an even number of electrons, a learned potential proposed more. The lowest form of that sort was taken, which needn't be the lowest in the cell. Where hops were searched, it then settled, step by step, into any lower minimum that it reaches with its charge kept, either over less than 0.2 eV or, if that minimum is no hop away, by a way no higher than its lowest hop. The film wasn't annealed about it. Only the ion F⁻ was searched, between the film's atoms or in the place of an O that it pushes out. The first starts lay within about 3.5 Å of the chosen O, and were followed wherever they relaxed to. A hop moves the defect by over 1.5 Å, or changes which anions are bonded to each other. It keeps its charge all the way, and in r²SCAN has a barrier back of at least 0.15 eV. Ways on which the charge leaves for a band weren't aimed at, and don't count. A move of under 2.5 Å counts only if the ion both loses a metal and gains one. Changing places with an O was hardly searched. A hop may only cross the void that it's in, and leaving that can take several times as much, so the lowest doesn't show how mobile it is. A hop's barrier is r²SCAN's highest saddle over the start, with no zero-point energy or correction for images. Where it has several, those within 0.1 eV of that one were tested too, and some lower ones, as where its prefactor is large. Its rate adds the waiting time over any of them that lengthens the wait by a quarter or more in some method. An untested one may still be the slowest. A rate is along that one way, and counts no time in any minimum but the start. A hop's end may fall further. A single hop may be undone, so these aren't the activation energies of diffusion. Climbing-image nudged elastic bands (NEBs) ran towards the likeliest neighbouring minima. A saddle was sought at each hump, and any that converged was relaxed down both sides, until saddles, or NEBs with no hump, joined the two ends, or a few rounds had run. The lowest hops found are given, with each sort of end in turn. Rates are from harmonic transition-state theory with quantum modes and no thermal expansion, times Skodje and Truhlar's tunnelling factor for a parabolic barrier. A prefactor is one saddle's rate divided by exp(−barrier/kT), so it includes the zero-point energy, which the barrier leaves out. Every method's rate has r²SCAN's prefactor, in which any other mode within 15 cm⁻¹ of zero counts as 15. The modes are the whole cell's, at the lower cutoff. Structures and charges are r²SCAN's. A way that was still unjoined after a few rounds of NEBs was dropped, unless those put it under every joined hop, in which case more were run. In, Ga and Zn count as bonded to O, F or N within 2.65, 2.35 and 2.5 Å, and to Cl within 0.35 more. Two anions are bonded within 2.1 Å, or 2.3 with Cl. A metal's count of O leaves out an added O₂. Its bond to O is broken or made if it passes that length by 0.15 Å on both sides.", "film's_making": "The film is modelled by 8 cubic, periodic and stoichiometric cells of 168 atoms, with no surface and no hydrogen of their own. A learned potential cooled each from a melt, at 30 K/ps from 1,900 to 700 K, at no pressure. Most compositions were cooled more slowly, but those like this one then tend to crystallise. r²SCAN relaxed the cells to zero pressure, though a cube keeps a shear stress of about 1 GPa, and aged them: it put a vacancy (neutral, and +2) or a proton at each O, or a hydride beside each metal atom, relaxed, undid that and relaxed again, and kept any form that was over 0.04 eV lower with no O–O or metal–metal bond. A wider search can still find lower ones. A sputtered or ALD film isn't made so, and its structure may differ.", "known_errors": "At 14 sites of seven such defects in two compositions, r²SCAN's search was repeated with about twice the starts and paths. Two, of F and Cl in an O's place, found lower starts and hadn't ended. Of the others' 14 lowest barriers, eight stayed within 0.05 eV, and six fell, by 3 to 23%, so a lower hop is often missed. Converged again in cells four times as large, in r²SCAN at the lower cutoff, 13 barriers moved by 0.06 eV (root mean square; 4% of their mean), and one of them by about 20%. Another, which moves 26 atoms, didn't converge there. At the same structures, 94 r²SCAN barriers, none of them O₂'s, differed in VASP by 0.05 eV (root mean square; 4% of their mean), and the oxide ion's by 9%. Against the RPA at the same structures, 131 barriers of F, Cl, N₂ and the oxide ion differed by 8% in r²SCAN, 4% in HSE06, 5% in DD-PBE0 and 14% in HISS (root mean squares, over their mean of 1.3 eV). These defects' prefactors weren't tested, and nor was the harmonic approximation.", "lab_check": "We know of no measured barrier or rate that is surely this defect's, so these values are unchecked.", "cell": {"atoms": "In48 Zn24 O96", "side_Å": 13.01, "film's_density_g/cm³": 6.48}, "site": "cell 6, site 77, an O that was chosen at random, apart from its cell's others", "charges": [{"charge": "−1", "start": {"it_is": "a fluoride ion", "its_anions": [{"atom": "F", "its_metals_(and_how_many_O_each_has)": "Zn at 2.04 Å (3 O), In at 2.18 Å (5 O), In at 2.37 Å (5 O)", "Bader_charge_e": -0.81}]}, "search": "67 relaxations at neighbouring places, 76 NEBs and 69 saddles, some of which may be the same", "hops": [{"hop": "F moves to another place", "its_move_Å": 2.95, "its_metals": {"kept": "Zn", "lost": "In2", "gained": "Zn3"}, "saddles_on_the_way": 2, "film's_change": {"furthest_move": "F by 2.95 Å", "move_over_0.5_Å": "1 F, 8 O and 1 In", "bonds_broken": "3 In–O and 2 Zn–O", "bonds_made": "7 In–O and 1 Zn–O"}, "saddle": {"its_unstable_mode_moves_most": "F", "its_anions": [{"atom": "F", "its_metals_(and_how_many_O_each_has)": "Zn at 2.07 Å (3 O), Zn at 2.28 Å (4 O), In at 2.47 Å (5 O)", "Bader_charge_e": -0.81}], "atoms_within_3.5_Å_of_the_moving_F_xyz": "F 0.00 0.00 0.00; Zn 1.60 0.50 -1.22; Zn -0.70 -2.13 0.41; In -2.44 0.36 -0.01; O -1.77 -0.72 1.62; Zn 2.19 -0.31 1.29; Zn -0.40 0.43 2.57; O 0.14 -2.37 -1.33; O 2.60 -0.95 -0.54; O 0.79 2.05 -1.78; O 0.20 2.12 1.99; O -2.45 -0.51 -2.04; O -2.34 2.08 -1.21; O 1.38 -0.59 3.02", "imaginary_wavenumber_cm⁻¹": 100}, "end": {"it_is": "a fluoride ion", "its_anions": [{"atom": "F", "its_metals_(and_how_many_O_each_has)": "Zn at 1.97 Å (4 O), Zn at 2.14 Å (3 O), Zn at 2.30 Å (4 O), Zn at 2.32 Å (4 O)", "Bader_charge_e": -0.8}]}, "end_over_the_start_eV": {"r²SCAN": 0.77, "HSE06": 0.75, "DD-PBE0": 0.75, "HISS": 0.76, "HSE06, relaxed": 0.76}, "barrier_eV": {"r²SCAN": 0.93, "HSE06": 0.97, "DD-PBE0": 0.97, "HISS": 1.06, "HSE06, relaxed": 1.0}, "barrier's_range_across_methods": {"eV": 0.13, "percent_of_their_mean": 13}, "zero-point_change_eV": -0.04, "rates": {"100 °C": {"prefactor_THz": 36.0, "log10_of_the_rate_per_second": {"r²SCAN": 1.0, "HSE06": 0.4, "DD-PBE0": 0.4, "HISS": -0.8, "HSE06, relaxed": 0.1}, "range_in_decades": 1.7}, "250 °C": {"prefactor_THz": 32.0, "log10_of_the_rate_per_second": {"r²SCAN": 4.5, "HSE06": 4.1, "DD-PBE0": 4.2, "HISS": 3.3, "HSE06, relaxed": 3.9}, "range_in_decades": 1.2}, "400 °C": {"prefactor_THz": 31.0, "log10_of_the_rate_per_second": {"r²SCAN": 6.5, "HSE06": 6.2, "DD-PBE0": 6.2, "HISS": 5.6, "HSE06, relaxed": 6.0}, "range_in_decades": 1.0}}}, {"hop": "F moves to another place", "its_move_Å": 3.91, "its_metals": {"kept": "none", "lost": "In2Zn", "gained": "InZn2"}, "saddles_on_the_way": 2, "film's_change": {"furthest_move": "F by 3.91 Å", "move_over_0.5_Å": "1 F, 2 Zn, 6 O and 2 In", "bonds_broken": "5 In–O and 3 Zn–O", "bonds_made": "5 In–O and 2 Zn–O"}, "saddle": {"its_unstable_mode_moves_most": "F", "its_anions": [{"atom": "F", "its_metals_(and_how_many_O_each_has)": "In at 2.10 Å (5 O), Zn at 2.23 Å (4 O)", "Bader_charge_e": -0.81}], "atoms_within_3.5_Å_of_the_moving_F_xyz": "F 0.00 0.00 0.00; In -0.97 -1.85 0.24; Zn 1.95 0.11 -1.08; O 0.79 1.67 -1.53; O -1.26 -0.45 2.12; O 0.95 -2.31 1.02; Zn -1.91 1.22 1.53; In -0.58 0.51 -2.64; O -1.71 -1.15 -1.84; O 1.01 -1.20 -2.34; In 2.22 -0.94 1.96; Zn -0.46 2.98 -0.80; O 3.27 -0.53 0.17; O -1.92 2.74 0.55; O -3.01 -1.64 0.58", "imaginary_wavenumber_cm⁻¹": 83}, "end": {"it_is": "a fluoride ion", "its_anions": [{"atom": "F", "its_metals_(and_how_many_O_each_has)": "In at 2.11 Å (5 O), Zn at 2.14 Å (3 O), Zn at 2.18 Å (4 O)", "Bader_charge_e": -0.79}]}, "end_over_the_start_eV": {"r²SCAN": 0.82, "HSE06": 0.81, "DD-PBE0": 0.81, "HISS": 0.88, "HSE06, relaxed": 0.79}, "barrier_eV": {"r²SCAN": 1.55, "HSE06": 1.49, "DD-PBE0": 1.49, "HISS": 1.53, "HSE06, relaxed": 1.45}, "barrier's_range_across_methods": {"eV": 0.1, "percent_of_their_mean": 7}, "zero-point_change_eV": 0.01, "rates": {"100 °C": {"prefactor_THz": 9.3, "log10_of_the_rate_per_second": {"r²SCAN": -8.0, "HSE06": -7.1, "DD-PBE0": -7.2, "HISS": -7.7, "HSE06, relaxed": -6.6}, "range_in_decades": 1.3}, "250 °C": {"prefactor_THz": 11.0, "log10_of_the_rate_per_second": {"r²SCAN": -1.9, "HSE06": -1.3, "DD-PBE0": -1.4, "HISS": -1.7, "HSE06, relaxed": -1.0}, "range_in_decades": 1.0}, "400 °C": {"prefactor_THz": 11.0, "log10_of_the_rate_per_second": {"r²SCAN": 1.4, "HSE06": 1.9, "DD-PBE0": 1.9, "HISS": 1.6, "HSE06, relaxed": 2.2}, "range_in_decades": 0.7}}}], "barriers_of_the_other_hops_that_were_found,_in_r²SCAN_at_the_lower_cutoff_eV": [1.6, 1.89, 2.14, 2.33, 2.83], "notes": ["While its hops were searched, it settled 0.26 eV under the first search's lowest form, in r²SCAN, and they start from there."]}], "note_on_the_runs": "A run of rough relaxations has up to four, with the time of all and the steps of the longest.", "run_times": ["rough r²SCAN relaxations of a search, in our DFT code, 19 runs (169 atoms): 155 to 1,936 s each on 4 vCPUs (AMD EPYC, AMD EPYC 9755, Intel Xeon).", "rough r²SCAN bands, with their saddles and descents, in our DFT code, 76 runs (169 atoms): 290 to 8,310 s each on 4 vCPUs (AMD EPYC, AMD EPYC 9755, Intel Xeon).", "r²SCAN saddle search and single point, in our DFT code, 2 runs (169 atoms): 362 to 380 s each on 8 vCPUs (AMD EPYC 9755).", "single points in HSE06, DD-PBE0, HISS, with the search for lower states, in our DFT code, 4 runs (169 atoms): 40 to 56 s each on one H100.", "HSE06 saddle search and single point, in our DFT code, 2 runs (169 atoms): 33 to 37 s each on one H100.", "r²SCAN relaxation and single point, in our DFT code, 2 runs (169 atoms): 292 to 366 s each on 8 vCPUs (AMD EPYC 9755).", "HSE06 relaxation and single point, in our DFT code, 2 runs (169 atoms): 22 to 37 s each on one H100.", "the whole cell's rough r²SCAN force constants, by finite differences, in our DFT code, 3 runs (169 atoms): 196 to 218 s each on one H100."]}